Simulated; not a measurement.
{"formula": "Ni3AgSi6", "space_group": "R-3m", "property": "orbital make-up of the electronic states", "method": {"name": "r²SCAN, with Löwdin's projections of the states", "program": "our DFT code", "known_error": "In our tests on 61 crystals, our DFT code and VASP agreed within 0.05 eV on a centre and 1 point on a share nine times in ten, but another choice of orbitals often changes a share by 10 to 60% of itself, and typically moves a centre by 0.1 eV, or by 0.3 for an early metal's d and 0.7 for a metal's p."}, "notes": ["Our DFT code projects the states on free atoms' orbitals, made orthogonal by Löwdin's method, and our own script averages over energy, so counts and shares are approximate.", "A shell's centre is the mean energy of the middle 80% of its filled states, over all its element's atoms, and its marks are the means around their 10% and 90% points. Its count includes its share of the bonds, so a formally empty shell has one too.", "Energies are from the Fermi level, and states are counted down to −12 eV, or −17 for Si 3p. A shell may have gaps between its marks, so its centre is a mean and needn't be a level. Weight in a distant band can pull a mark far out, and the centre too.", "Densities of states are of both spins, and are converged to about 5%, except beside narrow peaks and in dips. Those at the Fermi level are averaged over about 0.1 eV, so beside a steep edge they take in its tail.", "The rest of the states lies in shells that aren't named, such as most elements' outer s, or in no orbital, as between the atoms. Most metals' empty p shells aren't projected on, so their neighbours' counts and shares take in part of that weight."], "values": {"filled_shells": {"Ni 3d": {"electrons_per_atom": 8.9, "centre_eV": -3.72, "lower_mark_eV": -5.7, "upper_mark_eV": -2.2}, "Ag 4d": {"electrons_per_atom": 9.7, "centre_eV": -5.36, "lower_mark_eV": -6.3, "upper_mark_eV": -3.8}, "Si 3p": {"electrons_per_atom": 2.9, "centre_eV": -4.91, "lower_mark_eV": -9.8, "upper_mark_eV": -1.3}}, "states_at_the_fermi_level_per_eV_per_atom": 0.16, "mean_states_per_eV_per_atom_in_ranges_from_the_fermi_level": {"−1.5 to 0 eV": 0.25, "−0.3 to 0 eV": 0.16, "0 to 0.3 eV": 0.18, "0 to 1.5 eV": 0.31}, "shares_at_the_fermi_level_percent": {"Si 3p": 53, "Ni 3d": 23, "Ag 4d": 4, "the rest": 20}, "states_at_the_fermi_level_per_eV_per_atom_of_its_element": {"Ni 3d": 0.12, "Ag 4d": 0.062, "Si 3p": 0.14}}, "structure": {"cell": {"a": 3.758, "c": 33.864}, "sites": [["Ni", "3a", 0, 0, 0], ["Ni", "6c", 0, 0, 0.4238], ["Ag", "3b", 0, 0, 0.5], ["Si", "6c", 0, 0, 0.0695], ["Si", "6c", 0, 0, 0.2173], ["Si", "6c", 0, 0, 0.3569]], "relaxed_in": "r²SCAN", "starting_structure": "a guess, made by putting other elements into another crystal's structure, and relaxing or resizing it with learned potentials"}, "ground_state": {"method": "r²SCAN", "program": "our DFT code", "energy_above_hull_meV_per_atom": 29, "magnetic_order": "none"}, "notes_on_the_results": {"notes": ["Within 1.5 eV of the Fermi level the density of states, per eV and atom and averaged over about 0.1 eV, is highest (0.45) at −1.40 eV. Within 1.5 eV of the Fermi level it is lowest (0.16) at the Fermi level."]}, "run_times": {"this_property": ["Our DFT code, r²SCAN single point with density of states (10 atoms, 11×11×11 k-mesh, 20×20×20 k-mesh for the density of states): 35 s on 16 vCPUs (AMD EPYC)."]}}